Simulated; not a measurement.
{"material": "amorphous Si₉₁Mg₉ oxide", "family": "silicate, aluminate and oxynitride glasses", "design": {"Al": 0, "Mg": 9, "Sr": 0, "La": 0, "Y": 0, "Sc": 0, "Ta": 0, "Ti": 0, "nitrogen": 0}, "nominal_atomic_percent": {"Si": 31.27, "Mg": 3.09, "O": 65.64}, "method": "One small cell of this glass, which a learned potential quenched from the melt. r²SCAN in the DFT code relaxed the atoms without spin, in a cell whose volume the potential had set, and HSE06 was run on the result. A gap lies between a cell's highest filled and lowest empty levels at Γ, so tail and defect states count. The formation energy is from the elements' crystals and O₂ and N₂ molecules, with no correction. The quench is many orders of magnitude faster than any real melt's, and the glass has no hydrogen or pores, so a deposited film may be denser or lighter. This composition may crystallise or unmix when it is really melted.", "check_against_measurements": "None of these values has been checked against measurements.", "atoms_in_the_cell": {"Mg": 3, "O": 53, "Si": 25}, "shows_crystalline_order": false, "formation_energy_ev_per_atom": -2.872, "r2scan_gap_ev": 4.863, "hse06_gap_ev": 5.958, "relaxation": {"converged": true, "steps": 9, "energy_change_ev": -0.106, "largest_force_left_ev_per_angstrom": 0.039}, "structure_from_the_learned_potential": {"cubic_cell_side_angstrom": 10.603, "positions_angstrom": {"Mg": [[8.352, 3.011, 2.19], [8.878, 5.371, 3.87], [3.187, 4.356, 5.051]], "O": [[2.056, 6.783, 10.434], [4.679, 5.478, 3.974], [4.644, 3.989, 7.516], [6.473, 5.41, 6.472], [9.19, 0.292, 0.127], [6.854, 8.063, 6.514], [2.098, 6.81, 7.93], [9.505, 4.623, 2.223], [0.787, 1.37, 7.024], [0.01, 9.495, 1.792], [4.132, 0.255, 9.478], [9.229, 5.717, 10.349], [3.371, 0.839, 3.611], [10.514, 5.358, 7.929], [4.212, 8.744, 7.842], [4.657, 9.494, 2.4], [5.335, 3.417, 5.094], [8.59, 6.422, 5.337], [5.359, 4.172, 2.149], [9.071, 1.418, 5.899], [10.47, 7.662, 9.161], [7.861, 9.46, 2.011], [7.516, 9.735, 4.601], [4.297, 8.524, 10.543], [0.85, 4.561, 0.408], [6.626, 0.642, 10.229], [2.712, 2.484, 8.381], [7.415, 4.08, 3.675], [5.023, 9.626, 5.517], [2.518, 8.75, 5.62], [8.808, 0.872, 2.784], [6.975, 0.146, 6.914], [2.942, 5.266, 1.704], [5.03, 2.666, 9.693], [8.208, 6.57, 8.067], [8.54, 1.467, 8.547], [0.038, 9.858, 5.639], [2.082, 9.13, 9.284], [4.511, 1.257, 1.237], [2.541, 3.392, 3.456], [7.049, 2.816, 6.937], [6.134, 0.846, 3.203], [4.821, 6.965, 1.853], [0.32, 7.358, 6.241], [3.164, 0.262, 6.965], [8.108, 2.691, 0.366], [2.412, 8.322, 1.883], [0.721, 8.073, 3.834], [1.74, 5.099, 5.937], [0.091, 6.848, 1.676], [3.288, 4.586, 9.777], [0.81, 1.404, 4.378], [2.833, 2.412, 5.727]], "Si": [[1.496, 7.622, 9.185], [5.827, 4.205, 3.742], [3.999, 8.324, 1.515], [10.592, 0.87, 5.698], [7.464, 10.516, 3.218], [7.923, 1.454, 7.071], [9.563, 6.309, 8.87], [5.946, 3.907, 6.567], [7.591, 6.62, 6.549], [4.621, 0.484, 2.644], [6.599, 9.52, 5.923], [1.034, 6.062, 6.929], [8.108, 1.37, 10.108], [5.116, 1.196, 10.337], [2.341, 1.999, 4.163], [2.298, 5.246, 0.235], [4.381, 5.502, 2.323], [3.719, 9.453, 6.452], [9.238, 10.285, 1.593], [2.364, 1.634, 7.079], [3.715, 9.328, 9.277], [3.913, 3.446, 8.855], [0.842, 8.164, 2.248], [0.921, 8.535, 5.348], [10.202, 5.421, 1.025]]}}, "structure_relaxed_by_dft": {"cubic_cell_side_angstrom": 10.603, "positions_angstrom": {"Mg": [[8.36, 3.033, 2.182], [8.937, 5.346, 3.915], [3.172, 4.373, 5.039]], "O": [[2.092, 6.785, 10.424], [4.667, 5.499, 3.981], [4.621, 3.99, 7.492], [6.526, 5.364, 6.491], [9.172, 0.234, 0.124], [6.837, 8.028, 6.507], [2.116, 6.801, 7.914], [9.514, 4.64, 2.227], [0.781, 1.326, 7.017], [10.585, 9.494, 1.859], [4.128, 0.26, 9.491], [9.24, 5.688, 10.335], [3.342, 0.862, 3.606], [10.532, 5.367, 7.916], [4.233, 8.753, 7.85], [4.627, 9.524, 2.373], [5.314, 3.441, 5.089], [8.587, 6.426, 5.34], [5.437, 4.243, 2.163], [9.063, 1.393, 5.909], [10.497, 7.641, 9.177], [7.834, 9.423, 2.029], [7.495, 9.728, 4.599], [4.312, 8.526, 10.534], [0.867, 4.572, 0.428], [6.621, 0.668, 10.271], [2.69, 2.487, 8.379], [7.44, 4.078, 3.732], [5.019, 9.602, 5.521], [2.506, 8.754, 5.66], [8.742, 0.87, 2.754], [6.98, 0.094, 6.936], [2.99, 5.268, 1.693], [5.037, 2.669, 9.671], [8.229, 6.584, 8.072], [8.532, 1.45, 8.559], [0.03, 9.867, 5.54], [2.094, 9.128, 9.272], [4.485, 1.307, 1.236], [2.554, 3.407, 3.453], [7.014, 2.752, 6.938], [6.101, 0.834, 3.184], [4.831, 7.011, 1.882], [0.304, 7.4, 6.289], [3.19, 0.273, 6.977], [8.175, 2.674, 0.368], [2.396, 8.348, 1.852], [0.782, 7.991, 3.842], [1.691, 5.14, 5.86], [0.094, 6.862, 1.642], [3.28, 4.585, 9.757], [0.79, 1.465, 4.377], [2.797, 2.421, 5.726]], "Si": [[1.515, 7.619, 9.171], [5.853, 4.251, 3.77], [3.982, 8.339, 1.496], [10.59, 0.868, 5.681], [7.426, 10.498, 3.209], [7.917, 1.411, 7.084], [9.586, 6.3, 8.869], [5.947, 3.879, 6.571], [7.615, 6.603, 6.563], [4.579, 0.508, 2.631], [6.592, 9.489, 5.927], [1.035, 6.076, 6.917], [8.118, 1.352, 10.127], [5.109, 1.208, 10.346], [2.327, 2.035, 4.159], [2.31, 5.251, 0.236], [4.412, 5.532, 2.327], [3.716, 9.449, 6.467], [9.198, 10.253, 1.598], [2.358, 1.629, 7.075], [3.715, 9.333, 9.277], [3.904, 3.44, 8.839], [0.838, 8.159, 2.254], [0.918, 8.529, 5.349], [10.207, 5.425, 1.011]]}}, "run_times": ["a learned potential's quench at 7 K/ps in LAMMPS, 4 melts to a run, 4 runs (399 to 401 atoms): 4,793 to 4,873 s each on 4 vCPUs (AMD EPYC).", "a learned potential's quench of 6 small cells in LAMMPS (79 atoms): 282 s on 4 vCPUs (AMD EPYC).", "r²SCAN relaxation, 6 runs (79 to 81 atoms): 19 to 45 s each on 16 vCPUs (AMD EPYC, Intel Xeon).", "r²SCAN single point, 6 runs (79 to 81 atoms): 5 to 12 s each on 16 vCPUs (AMD EPYC).", "HSE06 single point, 6 runs (79 to 81 atoms): 13 to 23 s each on 16 vCPUs (AMD EPYC, Intel Xeon)."]}